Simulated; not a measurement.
{"material": "P6₃/mmc MoS₂(0001) on P6₃mc Al₄SiC₄(10-10)", "family": "junctions of semiconductors and insulators", "design": {"substrate": "Al4SiC4", "film": "MoS2", "fit": 1}, "method": "One abrupt interface between two stoichiometric slabs in vacuum, at 0 K, with the film strained to the substrate. Indices are on the axes of each space group's standard setting. Each crystal was relaxed beforehand in r²SCAN+rVV10 in VASP. The learned potential PET-MAD ranked its faces and endings, and with D3 chose the arrangement, and but for magnetic metals and some other magnets set the film's thinning and inner displacements and each slab's far face, which DFT holds as they are. r²SCAN+rVV10 in our DFT code (PAW, 480 eV, dipole correction) relaxed up to 6 Å on each side of the interface, and the same atoms of each slab alone, for up to three pairs of endings. The values are those of the pair with the highest work of separation less the cost of its two cuts, which is the potential's less what the bare slabs gain in DFT. Band edges are those of the unstrained bulk crystals in HSE06, plus any spin–orbit shift from r²SCAN in VASP, lined up by the atoms' potentials in each slab's middle, and followed to the interface along any field there.", "check_against_measurements": {"summary": "The valence offsets were compared with published measurements on 103 pairs, whatever face was measured, and the conduction offsets on 40, many of them derived from measured gaps. They were 0.91 and 0.93 eV off (root mean square). Half of the valence offsets were within 0.38 eV, but 19 missed by over 1 eV, and the worst by 3.9 eV. Sorted afterwards, those with a face that is said to be made neutral by a partly filled plane, or with a warning of a field, did no better than predicting no change, and those with a gap of over 6 eV were about 1.2 eV off. The work and the dipole are unchecked. About a fifth of the library was added after this comparison: most of its magnets, ordered alloys and semimetals, every crystal of over 24 atoms, and those with Pr, Nd or a noble gas.", "properties": {"valence offset": {"bar": "missed, with a mean error in a change of 0.92 eV, against a bar of 0.35 and 1.76 for predicting no change", "least_change_taken_as_resolved": "0.95 eV"}, "conduction offset": {"bar": "missed, with a mean error in a change of 0.70 eV, against a bar of 0.35 and 1.42 for predicting no change", "least_change_taken_as_resolved": "0.95 eV"}}}, "warnings": ["Nothing tests how far the two crystals would react in time, or whether this interface could be grown. Other faces, endings or oxygen contents can give very different values."], "caution": "Some of these results are doubtful; see the notes after them.", "substrate": {"formula": "Al4SiC4", "space_group": "P6_3mc", "lattice_lengths_A": [3.27, 3.27, 21.644], "face": "(10-10)", "cells_in_the_ending": 1, "outer_planes_before_relaxing": "Al₃C₂, Al₂Si₂C₄ at 0.9 Å, Al₃C₂ at 1.9 Å, Al₃C₂ at 2.8 Å", "on_the_relaxed_bare_face": "each element's outermost atom lies at a depth of 0.0 Å for C, 0.0 Å for Al and 1.1 Å for Si", "hse06_gap_eV": 1.93, "r2scan_rvv10_gap_without_spin_orbit_coupling_eV": 1.44, "spin_orbit_coupling_included": false, "bare_ionisation_energy_eV": 5.06, "bare_electron_affinity_eV": 3.13}, "film": {"formula": "MoS2", "space_group": "P6_3/mmc", "lattice_lengths_A": [3.175, 3.175, 12.402], "face": "(0001)", "cells_in_the_ending": 1, "outer_planes_before_relaxing": "S, Mo at 1.6 Å", "on_the_relaxed_bare_face": "each element's outermost atom lies at a depth of 0.0 Å for S and 1.5 Å for Mo", "note": "The lattice lengths are the unstrained crystal's, and the bare levels the strained film's.", "hse06_gap_eV": 1.45, "r2scan_rvv10_gap_without_spin_orbit_coupling_eV": 1.01, "spin_orbit_coupling_included": true, "bare_ionisation_energy_eV": 5.76, "bare_electron_affinity_eV": 4.32}, "fit": "8 cells of MoS₂(0001) on 1 of Al₄SiC₄(10-10), with [11-20] along [1-210], in 70.8 Å² and 240 atoms; the film is strained by +3.0% and −1.6% in the plane and +0.2% along its normal", "values": {"valence_offset_eV": 0.17, "conduction_offset_eV": -0.32, "work_of_separation_J_per_m2": 0.91, "shortest_distance_across_A": 1.79, "interface_dipole_eV": 0.87, "alignment": "straddling (type I), with the lower conduction edge in MoS₂ and the higher valence edge in MoS₂"}, "standard_errors": {}, "definitions": {"valence_offset_eV": "The film's valence edge less the substrate's.", "conduction_offset_eV": "The film's conduction edge less the substrate's.", "work_of_separation_J_per_m2": "The energy to part the interface into two relaxed slabs, with the film still strained.", "shortest_distance_across_A": "The shortest distance between an atom of the substrate and one of the film.", "interface_dipole_eV": "How far joining raises the film's levels against the substrate's, from where a common vacuum level puts them."}, "search": ["the learned potential PET-MAD, with D3's dispersion, relaxed 32 placings, and has a work of separation of 1.00 J/m² for this one", "Al₄SiC₄ ends, before relaxing and in one cell of its face, in Al₃C₂, Al₂Si₂C₄ at 0.9 Å, Al₃C₂ at 1.9 Å, Al₃C₂ at 2.8 Å", "MoS₂ ends, before relaxing and in one cell of its face, in S, Mo at 1.6 Å"], "other_endings": [], "bonding": "shortest distance across 1.79 Å (S–C, the film's atom first); contacts within 1.17 times their covalent radii and 0.7 Å of both atoms' shortest: S–C 1.4 per nm² at 1.79 Å, S–Al 5.7 per nm² at 2.35–2.55 Å", "structure": {"cell_A": [[3.27, 0.0, 0.0], [0.0, 21.644, 0.0], [0.0, 0.0, 60.48]], "symbols": "Al Al Al C C Al Al Si Si C C C C Al Al Al C C Al Al Al C C Al Al Si Si C C C C Al Al Al C C Al Al Al C C Al Al Si Si C C C C Al Al Al C C Al Al Al C C Al Al Si Si C C C C Al Al Al C C Al Al Al C C Al Al Si Si C C C C Al Al Al C C Al Al Al C C Al Al Si Si C C C C Al Al Al C C Al Al Al C C Al Al Si Si C C C C Al Al Al C C Al Al Al C C Al Al Si Si C C C C Al Al Al C C S Mo S S Mo S S Mo S S Mo S S Mo S S Mo S S Mo S S Mo S S Mo S S Mo S S Mo S S Mo S S Mo S S Mo S S Mo S S Mo S S Mo S S Mo S S Mo S S Mo S S Mo S S Mo S S Mo S S Mo S S Mo S S Mo S S Mo S S Mo S S Mo S S Mo S S Mo S S Mo S", "substrate_atoms": 144, "positions_from_the_learned_potential_A": [[3.27, 9.3, 7.55], [3.26, 4.3, 7.97], [3.27, 13.11, 7.83], [3.27, 6.15, 8.03], [3.27, 11.26, 7.53], [1.63, 21.41, 8.46], [1.63, 11.01, 8.52], [1.63, 17.73, 8.91], [1.63, 6.82, 8.6], [1.64, 19.44, 8.48], [1.63, 8.72, 8.36], [1.63, 14.05, 8.7], [1.63, 3.31, 8.71], [3.27, 19.76, 9.48], [3.27, 15.06, 9.51], [3.27, 2.26, 9.44], [3.27, 17.05, 9.59], [3.27, 0.3, 9.26], [1.63, 9.03, 10.35], [1.64, 4.34, 10.49], [1.64, 13.1, 10.53], [1.64, 6.32, 10.57], [1.63, 11.21, 10.45], [3.27, 0.04, 11.29], [3.27, 10.83, 11.39], [3.27, 17.68, 11.51], [3.27, 6.87, 11.43], [3.27, 19.52, 11.38], [3.27, 8.74, 11.35], [3.27, 14.15, 11.45], [3.27, 3.29, 11.43], [1.63, 19.9, 12.34], [1.63, 15.11, 12.37], [1.63, 2.33, 12.33], [1.63, 17.08, 12.37], [1.63, 0.39, 12.26], [0.0, 9.04, 13.28], [0.0, 4.31, 13.28], [0.0, 13.14, 13.28], [0.0, 6.26, 13.28], [0.0, 11.23, 13.28], [1.64, 0.05, 14.23], [1.64, 10.88, 14.23], [1.64, 17.68, 14.23], [1.64, 6.86, 14.23], [1.64, 19.54, 14.23], [1.64, 8.71, 14.23], [1.64, 14.15, 14.23], [1.64, 3.33, 14.23], [0.0, 19.86, 15.17], [0.0, 15.13, 15.17], [0.0, 2.32, 15.17], [0.0, 17.09, 15.17], [0.0, 0.41, 15.17], [1.64, 9.04, 16.11], [1.64, 4.31, 16.11], [1.64, 13.14, 16.11], [1.64, 6.26, 16.11], [1.64, 11.23, 16.11], [0.0, 0.05, 17.06], [0.0, 10.88, 17.06], [0.0, 17.68, 17.06], [0.0, 6.86, 17.06], [0.0, 19.54, 17.06], [0.0, 8.71, 17.06], [0.0, 14.15, 17.06], [0.0, 3.33, 17.06], [1.63, 19.86, 18.0], [1.63, 15.13, 18.0], [1.63, 2.32, 18.0], [1.63, 17.09, 18.0], [1.63, 0.41, 18.0], [0.0, 9.04, 18.95], [0.0, 4.31, 18.95], [0.0, 13.14, 18.95], [0.0, 6.26, 18.95], [0.0, 11.23, 18.95], [1.63, 0.05, 19.89], [1.63, 10.88, 19.89], [1.63, 17.68, 19.89], [1.63, 6.86, 19.89], [1.63, 19.54, 19.89], [1.63, 8.71, 19.89], [1.63, 14.15, 19.89], [1.63, 3.33, 19.89], [3.27, 19.86, 20.83], [3.27, 15.13, 20.83], [3.27, 2.32, 20.83], [3.27, 17.09, 20.83], [3.27, 0.41, 20.83], [1.64, 9.04, 21.78], [1.64, 4.31, 21.78], [1.64, 13.14, 21.78], [1.64, 6.26, 21.78], [1.64, 11.23, 21.78], [0.0, 0.05, 22.72], [0.0, 10.88, 22.72], [0.0, 17.68, 22.72], [0.0, 6.86, 22.72], [0.0, 19.54, 22.72], [0.0, 8.71, 22.72], [0.0, 14.15, 22.72], [0.0, 3.33, 22.72], [1.63, 19.86, 23.67], [1.63, 15.13, 23.67], [1.63, 2.32, 23.67], [1.63, 17.09, 23.67], [1.63, 0.41, 23.67], [0.02, 9.1, 24.62], [3.27, 4.28, 24.59], [0.02, 13.13, 24.59], [0.01, 6.27, 24.58], [0.02, 11.21, 24.68], [1.58, 0.03, 25.61], [1.66, 10.89, 25.69], [1.63, 17.68, 25.46], [1.65, 6.89, 25.46], [1.62, 19.54, 25.59], [1.66, 8.73, 25.59], [1.65, 14.09, 25.48], [1.62, 3.31, 25.48], [3.25, 19.87, 26.57], [0.03, 15.09, 26.39], [3.24, 2.27, 26.48], [0.0, 17.07, 26.26], [3.19, 0.35, 26.66], [1.69, 9.04, 27.52], [1.62, 4.3, 27.37], [1.67, 13.11, 27.53], [1.66, 6.26, 27.35], [1.69, 11.17, 27.72], [3.04, 21.52, 28.64], [0.06, 10.69, 28.68], [0.0, 17.49, 28.08], [0.03, 6.97, 28.05], [3.27, 19.47, 28.51], [0.05, 8.66, 28.49], [0.04, 14.21, 28.2], [3.23, 3.31, 28.19], [1.64, 18.97, 29.37], [1.68, 15.11, 29.08], [1.57, 2.5, 29.14], [1.65, 17.03, 28.9], [1.33, 0.59, 29.64], [0.39, 13.11, 52.95], [2.03, 14.0, 51.4], [0.39, 13.11, 49.85], [2.03, 14.01, 46.8], [0.39, 13.12, 45.25], [2.02, 14.01, 43.7], [0.39, 13.11, 40.59], [2.03, 14.0, 39.04], [0.39, 13.11, 37.49], [1.93, 13.86, 34.45], [0.29, 13.09, 32.81], [1.91, 14.13, 31.37], [2.03, 15.81, 52.95], [0.39, 16.7, 51.4], [2.03, 15.81, 49.85], [0.39, 16.72, 46.8], [2.03, 15.83, 45.25], [0.39, 16.72, 43.7], [2.03, 15.82, 40.59], [0.39, 16.71, 39.04], [2.03, 15.82, 37.49], [0.33, 16.64, 34.7], [1.95, 15.8, 33.1], [0.31, 16.7, 31.61], [0.39, 18.52, 52.95], [2.03, 19.41, 51.4], [0.39, 18.52, 49.85], [2.03, 19.42, 46.8], [0.39, 18.53, 45.25], [2.02, 19.42, 43.7], [0.39, 18.52, 40.59], [2.03, 19.41, 39.04], [0.39, 18.52, 37.49], [2.03, 19.46, 34.64], [0.35, 18.47, 33.16], [1.99, 19.33, 31.64], [2.03, 21.22, 52.95], [0.39, 0.47, 51.4], [2.03, 21.22, 49.85], [0.39, 0.48, 46.8], [2.03, 21.24, 45.25], [0.39, 0.48, 43.7], [2.03, 21.23, 40.59], [0.39, 0.48, 39.04], [2.03, 21.23, 37.49], [0.59, 0.53, 34.51], [2.23, 21.26, 33.0], [0.79, 0.45, 31.31], [0.39, 2.29, 52.95], [2.03, 3.18, 51.4], [0.39, 2.29, 49.85], [2.03, 3.19, 46.8], [0.39, 2.3, 45.25], [2.02, 3.19, 43.7], [0.39, 2.29, 40.59], [2.03, 3.18, 39.04], [0.39, 2.29, 37.49], [2.13, 3.22, 34.42], [0.53, 2.26, 32.89], [2.12, 3.17, 31.37], [2.03, 4.99, 52.95], [0.39, 5.88, 51.4], [2.03, 4.99, 49.85], [0.39, 5.89, 46.8], [2.03, 5.0, 45.25], [0.39, 5.89, 43.7], [2.03, 5.0, 40.59], [0.39, 5.89, 39.04], [2.03, 5.0, 37.49], [0.41, 5.92, 34.39], [2.06, 5.04, 32.84], [0.4, 5.88, 31.25], [0.39, 7.7, 52.95], [2.03, 8.59, 51.4], [0.39, 7.7, 49.85], [2.03, 8.6, 46.8], [0.39, 7.71, 45.25], [2.02, 8.6, 43.7], [0.39, 7.7, 40.59], [2.03, 8.59, 39.04], [0.39, 7.7, 37.49], [1.97, 8.62, 34.34], [0.35, 7.7, 32.8], [1.96, 8.54, 31.25], [2.03, 10.4, 52.95], [0.39, 11.29, 51.4], [2.03, 10.4, 49.85], [0.39, 11.3, 46.8], [2.03, 10.42, 45.25], [0.39, 11.3, 43.7], [2.03, 10.41, 40.59], [0.39, 11.3, 39.04], [2.03, 10.41, 37.49], [0.3, 11.23, 34.29], [1.94, 10.39, 32.72], [0.28, 11.29, 31.15]], "relaxed_positions_A": [[3.27, 9.3, 7.55], [3.26, 4.3, 7.97], [3.27, 13.11, 7.83], [3.27, 6.15, 8.03], [3.27, 11.26, 7.53], [1.63, 21.41, 8.46], [1.63, 11.01, 8.52], [1.63, 17.73, 8.91], [1.63, 6.82, 8.6], [1.64, 19.44, 8.48], [1.63, 8.72, 8.36], [1.63, 14.05, 8.7], [1.63, 3.31, 8.71], [3.27, 19.76, 9.48], [3.27, 15.06, 9.51], [3.27, 2.26, 9.44], [3.27, 17.05, 9.59], [3.27, 0.3, 9.26], [1.63, 9.03, 10.35], [1.64, 4.34, 10.49], [1.64, 13.1, 10.53], [1.64, 6.32, 10.57], [1.63, 11.21, 10.45], [3.27, 0.04, 11.29], [3.27, 10.83, 11.39], [3.27, 17.68, 11.51], [3.27, 6.87, 11.43], [3.27, 19.52, 11.38], [3.27, 8.74, 11.35], [3.27, 14.15, 11.45], [3.27, 3.29, 11.43], [1.63, 19.9, 12.34], [1.63, 15.11, 12.37], [1.63, 2.33, 12.33], [1.63, 17.08, 12.37], [1.63, 0.39, 12.26], [0.0, 9.04, 13.28], [0.0, 4.31, 13.28], [0.0, 13.14, 13.28], [0.0, 6.26, 13.28], [0.0, 11.23, 13.28], [1.64, 0.05, 14.23], [1.64, 10.88, 14.23], [1.64, 17.68, 14.23], [1.64, 6.86, 14.23], [1.64, 19.54, 14.23], [1.64, 8.71, 14.23], [1.64, 14.15, 14.23], [1.64, 3.33, 14.23], [0.0, 19.86, 15.17], [0.0, 15.13, 15.17], [0.0, 2.32, 15.17], [0.0, 17.09, 15.17], [0.0, 0.41, 15.17], [1.64, 9.04, 16.11], [1.64, 4.31, 16.11], [1.64, 13.14, 16.11], [1.64, 6.26, 16.11], [1.64, 11.23, 16.11], [0.0, 0.05, 17.06], [0.0, 10.88, 17.06], [0.0, 17.68, 17.06], [0.0, 6.86, 17.06], [0.0, 19.54, 17.06], [0.0, 8.71, 17.06], [0.0, 14.15, 17.06], [0.0, 3.33, 17.06], [1.63, 19.86, 18.0], [1.63, 15.13, 18.0], [1.63, 2.32, 18.0], [1.63, 17.09, 18.0], [1.63, 0.41, 18.0], [0.0, 9.04, 18.95], [0.0, 4.31, 18.95], [0.0, 13.14, 18.95], [0.0, 6.26, 18.95], [0.0, 11.23, 18.95], [1.63, 0.05, 19.89], [1.63, 10.88, 19.89], [1.63, 17.68, 19.89], [1.63, 6.86, 19.89], [1.63, 19.54, 19.89], [1.63, 8.71, 19.89], [1.63, 14.15, 19.89], [1.63, 3.33, 19.89], [3.27, 19.86, 20.83], [3.27, 15.13, 20.83], [3.27, 2.32, 20.83], [3.27, 17.09, 20.83], [3.27, 0.41, 20.83], [1.64, 9.04, 21.78], [1.64, 4.31, 21.78], [1.64, 13.14, 21.78], [1.64, 6.26, 21.78], [1.64, 11.23, 21.78], [0.0, 0.05, 22.72], [0.0, 10.88, 22.72], [0.0, 17.68, 22.72], [0.0, 6.86, 22.72], [0.0, 19.54, 22.72], [0.0, 8.71, 22.72], [0.0, 14.15, 22.72], [0.0, 3.33, 22.72], [1.63, 19.86, 23.67], [1.63, 15.13, 23.67], [1.63, 2.32, 23.67], [1.63, 17.09, 23.67], [1.63, 0.41, 23.67], [0.02, 9.1, 24.62], [3.27, 4.27, 24.59], [0.01, 13.13, 24.6], [0.01, 6.26, 24.59], [0.02, 11.21, 24.68], [1.6, 0.03, 25.61], [1.65, 10.88, 25.68], [1.64, 17.69, 25.47], [1.65, 6.88, 25.47], [1.62, 19.54, 25.59], [1.65, 8.74, 25.6], [1.65, 14.09, 25.49], [1.63, 3.31, 25.48], [3.26, 19.88, 26.59], [0.02, 15.09, 26.41], [3.26, 2.27, 26.5], [0.0, 17.07, 26.29], [3.22, 0.34, 26.65], [1.68, 9.03, 27.52], [1.63, 4.29, 27.36], [1.66, 13.12, 27.52], [1.66, 6.27, 27.35], [1.68, 11.16, 27.71], [3.12, 21.56, 28.64], [0.05, 10.69, 28.67], [0.01, 17.51, 28.12], [0.03, 6.95, 28.06], [3.27, 19.46, 28.53], [0.04, 8.65, 28.5], [0.03, 14.19, 28.22], [3.26, 3.34, 28.2], [1.64, 19.0, 29.42], [1.67, 15.11, 29.09], [1.61, 2.52, 29.18], [1.65, 17.03, 28.94], [1.45, 0.61, 29.58], [0.26, 13.12, 53.13], [1.9, 14.01, 51.58], [0.26, 13.12, 50.03], [1.9, 14.02, 46.98], [0.26, 13.13, 45.43], [1.9, 14.02, 43.88], [0.27, 13.12, 40.76], [1.9, 14.01, 39.21], [0.27, 13.12, 37.66], [1.81, 13.8, 34.46], [0.17, 13.06, 32.82], [1.79, 14.11, 31.37], [1.9, 15.82, 53.13], [0.26, 16.71, 51.58], [1.9, 15.82, 50.03], [0.26, 16.73, 46.98], [1.9, 15.84, 45.43], [0.26, 16.73, 43.88], [1.9, 15.83, 40.76], [0.27, 16.72, 39.21], [1.9, 15.83, 37.66], [0.19, 16.57, 34.73], [1.81, 15.76, 33.13], [0.18, 16.7, 31.65], [0.26, 18.53, 53.13], [1.9, 19.42, 51.58], [0.26, 18.53, 50.03], [1.9, 19.43, 46.98], [0.26, 18.54, 45.43], [1.9, 19.43, 43.88], [0.27, 18.53, 40.76], [1.9, 19.42, 39.21], [0.27, 18.53, 37.66], [1.87, 19.39, 34.74], [0.23, 18.44, 33.23], [1.88, 19.37, 31.75], [1.9, 21.23, 53.13], [0.26, 0.48, 51.58], [1.9, 21.23, 50.03], [0.26, 0.49, 46.98], [1.9, 21.25, 45.43], [0.26, 0.49, 43.88], [1.9, 21.24, 40.76], [0.27, 0.49, 39.21], [1.9, 21.24, 37.66], [0.29, 0.49, 34.68], [1.92, 21.27, 33.18], [0.73, 0.38, 31.21], [0.26, 2.3, 53.13], [1.9, 3.18, 51.58], [0.26, 2.3, 50.03], [1.9, 3.2, 46.98], [0.26, 2.31, 45.43], [1.9, 3.2, 43.88], [0.27, 2.3, 40.76], [1.9, 3.19, 39.21], [0.27, 2.3, 37.66], [1.94, 3.15, 34.41], [0.34, 2.08, 32.93], [1.95, 3.08, 31.44], [1.9, 5.0, 53.13], [0.26, 5.89, 51.58], [1.9, 5.0, 50.03], [0.26, 5.9, 46.98], [1.9, 5.01, 45.43], [0.26, 5.9, 43.88], [1.9, 5.01, 40.76], [0.27, 5.9, 39.21], [1.9, 5.01, 37.66], [0.25, 5.86, 34.39], [1.9, 5.01, 32.84], [0.25, 5.82, 31.26], [0.26, 7.71, 53.13], [1.9, 8.6, 51.58], [0.26, 7.71, 50.03], [1.9, 8.61, 46.98], [0.26, 7.72, 45.43], [1.9, 8.61, 43.88], [0.27, 7.71, 40.76], [1.9, 8.6, 39.21], [0.27, 7.71, 37.66], [1.84, 8.56, 34.34], [0.21, 7.64, 32.82], [1.83, 8.48, 31.26], [1.9, 10.41, 53.13], [0.26, 11.3, 51.58], [1.9, 10.41, 50.03], [0.26, 11.31, 46.98], [1.9, 10.43, 45.43], [0.26, 11.31, 43.88], [1.9, 10.42, 40.76], [0.27, 11.31, 39.21], [1.9, 10.42, 37.66], [0.18, 11.18, 34.28], [1.82, 10.32, 32.73], [0.17, 11.25, 31.16]], "largest_force_eV_per_A": 0.068}, "notes_on_the_results": {"warnings": ["Alone, the slab of Al₄SiC₄ has states deep in its gap, as a face that isn't fully reconstructed does. Its bare levels, the dipole and the work may therefore be far from a real surface's, and so may the line-up where the crystals hardly bond.", "The joined cell has next to no gap in r²SCAN, so the offsets depend on how the states there are filled."]}, "run_times": ["structure search with the learned potential PET-MAD and D3 (240 atoms): 852 s on 16 vCPUs (AMD EPYC).", "r²SCAN+rVV10 potentials and edges of a bulk crystal in our DFT code, 2 runs (6 to 18 atoms): 5 s each on 16 vCPUs (AMD EPYC, Intel Xeon).", "HSE06 band edges of a bulk crystal in our DFT code, 2 runs (6 to 18 atoms): 6 to 8 s each on 16 vCPUs (AMD EPYC).", "r²SCAN+rVV10 relaxation of a slab in our DFT code, 4 runs (96 to 240 atoms): 86 to 3,900 s each on 16 vCPUs (AMD EPYC, Intel Xeon).", "r²SCAN+rVV10 single point of a slab in our DFT code (240 atoms): 366 s on 60 vCPUs (Intel Xeon).", "r²SCAN+rVV10 single point of a slab in our DFT code, 2 runs (96 to 144 atoms): 100 to 151 s each on 16 vCPUs (AMD EPYC, Intel Xeon)."]}